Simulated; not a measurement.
{"formula": "RaSrBiCmO6", "space_group": "P-1", "property": "magnetic ground state among collinear orders", "method": {"name": "r²SCAN", "program": "dft", "known_error": "On compounds of Ce, Yb and the actinides in our tests, it told rightly whether a magnet has a net moment or is an antiferromagnet in 29 of 41, and gave moments to 30 of 43 that have no magnetic order."}, "notes": ["The moments are spins alone, and a site's is that within a sphere whose radius is about 0.4 of its atom's shortest bond.", "A label such as Cm1 counts that element's sites, in the structure's order.", "The values with spin–orbit coupling rest on a further run, with no atom moved and the spins started along c. All the others leave it out.", "Nearly all the compounds of Cm and Ra from which the hull is built are copies of like elements' compounds, so a missing competing phase is likelier than usual.", "The ground state's band edges weren't searched for again with spin–orbit coupling, so its gap with that may be too wide. The ground state's two gaps alone don't show whether spin–orbit coupling has inverted the bands.", "With spin–orbit coupling a gap in r²SCAN is usually too narrow, unless the bands are inverted, so it needn't be nearer the real one than the gap without."], "caution": "Some of these results are doubtful; see the notes after them.", "structure": {"cell": {"a": 6.128, "b": 6.137, "c": 8.681, "alpha": 90.21, "beta": 90.11, "gamma": 89.79}, "sites": [["Ra", "2i", 0.0061, 0.5148, 0.2498], ["Sr", "2i", 0.5023, 0.0233, 0.2511], ["Bi", "1a", 0, 0, 0], ["Bi", "1h", 0.5, 0.5, 0.5], ["Cm", "1b", 0, 0, 0.5], ["Cm", "1e", 0.5, 0.5, 0], ["O", "2i", 0.0766, -0.0212, 0.7609], ["O", "2i", 0.2104, 0.2703, 0.0169], ["O", "2i", 0.2279, 0.291, 0.4865], ["O", "2i", 0.2758, 0.7984, 0.0497], ["O", "2i", 0.3025, 0.7797, 0.4526], ["O", "2i", 0.4529, 0.5547, 0.7394]], "relaxed_in": "r²SCAN", "starting_structure": "a guess, made by putting other elements into another crystal's structure, with its cell estimated from like compounds, by learned potentials and a fit to DFT's volumes"}, "values": {"magnetic_order": "antiferromagnetic", "kind_of_order_is_decided_in_this_method": true, "net_moment_μB_per_formula_unit": 0.0, "site_moments_μB": {"Cm1": [6.24, -6.24], "Cm2": [6.24, -6.24]}, "with_spin_orbit": {"sizes_of_spin_moments_μB": {"Cm": 6.04}}, "without_it_on_the_same_k_points": {"sizes_of_spin_moments_μB": {"Cm": 6.24}}, "list_of_orders": [{"order": "the ground state's order (spins opposed in 1/3 of the Cm1–Cm2 pairs at 6.13 Å, all of the Cm1–Cm1 pairs at 6.13 Å and all of the Cm1–Cm2 pairs at 6.16 Å)", "energy_meV_per_magnetic_atom": -12.5}, {"order": "spins opposed in half of the Cm1–Cm2 pairs at 6.13 Å, all of the Cm1–Cm1 pairs at 6.13 Å and half of the Cm1–Cm2 pairs at 6.16 Å", "energy_meV_per_magnetic_atom": -12.4}, {"order": "spins opposed in all of the Cm1–Cm2 pairs at 6.13 Å, none of the Cm1–Cm1 pairs at 6.13 Å and all of the Cm1–Cm2 pairs at 6.16 Å", "energy_meV_per_magnetic_atom": -10.7}, {"order": "parallel spins", "energy_meV_per_magnetic_atom": 0}]}, "ground_state": {"method": "r²SCAN", "program": "dft", "energy_above_hull_meV_per_atom": 26}, "notes_on_the_results": {"notes": ["By their coarse meshes of k-points, the list's energies can be several meV off.", "Spins are opposed in 1/3 of the Cm1–Cm2 pairs at 6.13 Å and in all of the Cm1–Cm1 pairs at 6.13 Å. The spins form alternating (110) layers, 4.3 Å apart. With its spins parallel, the net moment is 7.00 μB per formula unit, which counts the spin outside the spheres too.", "This is the lowest state found from 14 collinear starts. The list's distances and energies, per Cm, are from rougher runs with fewer k-points, on the structure relaxed from parallel spins. With the two compared states relaxed and with the full k-points, this state lies 12.5 meV per Cm below parallel spins. The list leaves out further states, from −10.5 up.", "At its size, the gap in r²SCAN is typically 20 to 40% too narrow, by our tests, and can be under half the real one."]}}